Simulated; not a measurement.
{"formula": "Ti4Ga3", "space_group": "P6/mmm", "property": "orbital make-up of the electronic states", "method": {"name": "r²SCAN, with Löwdin's projections of the states", "program": "our DFT code", "known_error": "In our tests on 61 crystals, our DFT code and VASP agreed within 0.05 eV on a centre and 1 point on a share nine times in ten, but another choice of orbitals often changes a share by 10 to 60% of itself, and typically moves a centre by 0.1 eV, or by 0.3 for an early metal's d and 0.7 for a metal's p."}, "notes": ["Our DFT code projects the states on free atoms' orbitals, made orthogonal by Löwdin's method, and our own script averages over energy, so counts and shares are approximate.", "A shell's centre is the mean energy of the middle 80% of its filled states, over all its element's atoms, and its marks are the means around their 10% and 90% points. Its count includes its share of the bonds, so a formally empty shell has one too.", "Energies are from the Fermi level, and states are counted down to −17 eV. A shell may have gaps between its marks, so its centre is a mean and needn't be a level. Weight in a distant band can pull a mark far out, and the centre too.", "Densities of states are of both spins, and are converged to about 5%, except beside narrow peaks and in dips. Those at the Fermi level are averaged over about 0.1 eV, so beside a steep edge they take in its tail.", "The rest of the states lies in shells that aren't named, such as most elements' outer s, or in no orbital, as between the atoms. Most metals' empty p shells aren't projected on, so their neighbours' counts and shares take in part of that weight."], "structure": {"cell": {"a": 5.088, "c": 4.859}, "sites": [["Ti", "2c", "1/3", "2/3", 0], ["Ti", "2e", 0, 0, 0.233], ["Ga", "3g", 0.5, 0, 0.5]], "relaxed_in": "r²SCAN", "starting_structure": "a guess, made by putting other elements into a known structure and scaling its cell"}, "values": {"filled_shells": {"Ti 3d": {"electrons_per_atom": 2.9, "centre_eV": -1.27, "lower_mark_eV": -3.4, "upper_mark_eV": -0.4}, "Ga 4s": {"electrons_per_atom": 1.0, "centre_eV": -7.16, "lower_mark_eV": -10.3, "upper_mark_eV": -2.5}, "Ga 4p": {"electrons_per_atom": 2.5, "centre_eV": -3.52, "lower_mark_eV": -8.2, "upper_mark_eV": -1.0}}, "states_at_the_fermi_level_per_eV_per_atom": 0.38, "mean_states_per_eV_per_atom_in_ranges_from_the_fermi_level": {"−1.5 to 0 eV": 1.02, "−0.3 to 0 eV": 0.39, "0 to 0.3 eV": 0.44, "0 to 1.5 eV": 0.81}, "shares_at_the_fermi_level_percent": {"Ti 3d": 85, "Ga 4p": 8, "Ga 4s": 1, "the rest": 6}, "states_at_the_fermi_level_per_eV_per_atom_of_its_element": {"Ti 3d": 0.56, "Ga 4s": 0.01, "Ga 4p": 0.07}}, "ground_state": {"method": "r²SCAN", "program": "our DFT code", "energy_above_hull_meV_per_atom": 31, "magnetic_order": "none"}, "notes_on_the_results": {"notes": ["Within 1.5 eV of the Fermi level the density of states, per eV and atom and averaged over about 0.1 eV, is highest (1.49) at +1.25 eV. Within 1.5 eV of the Fermi level it is lowest (0.36) at −0.05 eV."]}, "run_times": {"this_property": ["Our DFT code, r²SCAN single point with density of states (7 atoms, 448 k-points, 3,150-point k-mesh for the density of states): 32 s on 4 vCPUs (AMD EPYC)."]}}